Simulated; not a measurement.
{"formula": "Ba5Cu2Ga", "space_group": "I4/mcm", "property": "magnetic ground state among collinear orders", "method": {"name": "r²SCAN", "program": "dft", "known_error": "On metals with no moment on V to Ni or in an f shell in our tests, it told rightly whether a magnet has a net moment or is an antiferromagnet in 4 of 7, gave moments to 7 of 18 that have no magnetic order, and made weak magnets' moments several times too large. Its competing phases and elements may have used any of our builds. Put on one zero, their energies agreed within 0.13 meV per atom in nine of ten, but about one magnetic run in fifty ended in another state."}, "notes": ["The moments are spins alone, and a site's is that within a sphere whose radius is about 0.4 of its atom's shortest bond.", "The polarisation is averaged over about 0.1 eV."], "caution": "Some of these results are doubtful; see the notes after them.", "structure": {"cell": {"a": 8.62, "c": 16.473}, "sites": [["Ba", "4c", 0, 0, 0], ["Ba", "16l", 0.18, 0.68, 0.1431], ["Cu", "8h", 0.4013, 0.9013, 0], ["Ga", "4a", 0, 0, 0.25]], "relaxed_in": "r²SCAN", "starting_structure": "a guess, made by putting other elements into a known structure and scaling its cell"}, "values": {"magnetic_order": "ferromagnetic", "kind_of_order_is_decided_in_this_method": false, "net_moment_μB_per_formula_unit": 0.1, "magnetisation_T": 0.004, "site_moments_μB": {"Ga": -0.08}, "spin_polarisation_at_fermi_level_percent": 8, "list_of_orders": [{"order": "parallel spins", "energy_meV_per_magnetic_atom": 0}, {"order": "no moments", "energy_meV_per_magnetic_atom": 24}]}, "ground_state": {"method": "r²SCAN", "program": "dft", "energy_above_hull_meV_per_atom": 58}, "notes_on_the_results": {"notes": ["By their coarse meshes of k-points, the list's energies can be several meV off.", "The magnetic order is undecided, since no order with opposed spins was tried. The values are for parallel spins. DFT often gives a metal weak moments that the real one lacks, so this one's may not be real.", "This is the lowest state found from two collinear starts. The list's distances and energies, per Ga, are from rougher runs with fewer k-points, on the structure relaxed from parallel spins. With the two compared states relaxed and with the full k-points, the best other state lies 24 meV per Ga higher."]}}